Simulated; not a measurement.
{"formula": "La4ScPd15", "space_group": "P4/mmm", "property": "orbital make-up of the electronic states", "method": {"name": "r²SCAN, with Löwdin's projections of the states", "program": "our DFT code", "known_error": "In our tests on 61 crystals, our DFT code and VASP agreed within 0.05 eV on a centre and 1 point on a share nine times in ten, but another choice of orbitals often changes a share by 10 to 60% of itself, and typically moves a centre by 0.1 eV, or by 0.3 for an early metal's d and 0.7 for a metal's p."}, "notes": ["Our DFT code projects the states on free atoms' orbitals, made orthogonal by Löwdin's method, and our own script averages over energy, so counts and shares are approximate.", "A shell's centre is the mean energy of the middle 80% of its filled states, over all its element's atoms, and its marks are the means around their 10% and 90% points. Its count includes its share of the bonds, so a formally empty shell has one too.", "Energies are from the Fermi level, and states are counted down to −12 eV, or −17 for La 5d and Sc 3d. A shell may have gaps between its marks, so its centre is a mean and needn't be a level. Weight in a distant band can pull a mark far out, and the centre too.", "Densities of states are of both spins, and are converged to about 5%, except beside narrow peaks and in dips. Those at the Fermi level are averaged over about 0.1 eV, so beside a steep edge they take in its tail.", "The d shells of La and Sc are wide enough to take in part of the neighbours' states, so their weight in the filled states and at the Fermi level can be too high.", "The f shell of La is empty in the free atom, so its count is mixed in from other states, and its weight in the filled states and at the Fermi level depends much on the projection."], "caution": "Some of these results are doubtful; see the notes after them.", "structure": {"cell": {"a": 4.167, "c": 20.687}, "sites": [["La", "2g", 0, 0, 0.1924], ["La", "2g", 0, 0, 0.3977], ["Sc", "1a", 0, 0, 0], ["Pd", "1c", 0.5, 0.5, 0], ["Pd", "2e", 0, 0.5, 0.5], ["Pd", "2h", 0.5, 0.5, 0.1935], ["Pd", "2h", 0.5, 0.5, 0.3977], ["Pd", "4i", 0, 0.5, 0.09], ["Pd", "4i", 0, 0.5, 0.2955]], "relaxed_in": "r²SCAN", "starting_structure": "a guess, made by putting other elements into another crystal's structure, and relaxing or resizing it with learned potentials"}, "values": {"filled_shells": {"La 5d": {"electrons_per_atom": 2.2, "centre_eV": -2.98, "lower_mark_eV": -4.5, "upper_mark_eV": -0.7}, "La 4f": {"electrons_per_atom": 0.3, "centre_eV": -2.46, "lower_mark_eV": -3.9, "upper_mark_eV": -1.0}, "Sc 3d": {"electrons_per_atom": 1.6, "centre_eV": -2.6, "lower_mark_eV": -4.3, "upper_mark_eV": -0.5}, "Pd 4d": {"electrons_per_atom": 9.3, "centre_eV": -2.69, "lower_mark_eV": -4.1, "upper_mark_eV": -1.2}}, "states_at_the_fermi_level_per_eV_per_atom": 0.25, "mean_states_per_eV_per_atom_in_ranges_from_the_fermi_level": {"−1.5 to 0 eV": 0.81, "−0.3 to 0 eV": 0.35, "0 to 0.3 eV": 0.22, "0 to 1.5 eV": 0.15}, "shares_at_the_fermi_level_percent": {"La 5d": 28, "Pd 4d": 20, "Sc 3d": 6, "La 4f": 2, "the rest": 45}, "states_at_the_fermi_level_per_eV_per_atom_of_its_element": {"La 5d": 0.35, "La 4f": 0.028, "Sc 3d": 0.29, "Pd 4d": 0.066}}, "ground_state": {"method": "r²SCAN", "program": "our DFT code", "energy_above_hull_meV_per_atom": 6, "magnetic_order": "none"}, "notes_on_the_results": {"notes": ["Within 1.5 eV of the Fermi level the density of states, per eV and atom and averaged over about 0.1 eV, is highest (1.60) at the lower end of that range. Within 1.5 eV of the Fermi level it is lowest (0.085) at +1.25 eV.", "The rest of the states lies in shells that aren't named, such as most elements' outer s, or in no orbital, as between the atoms. At the Fermi level it is so large that the named shells are a poor description. Most metals' empty p shells aren't projected on, so their neighbours' counts and shares take in part of that weight."]}, "run_times": {"this_property": ["Our DFT code, r²SCAN single point with density of states (20 atoms, 243 k-points, 1,024-point k-mesh for the density of states): 41 s on 16 vCPUs (AMD EPYC)."]}}